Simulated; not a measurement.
{"subject": "a clean grain boundary", "material": "Ge (diamond)", "boundary": "Σ17 (410)[001] symmetric tilt boundary", "method": "Plane-wave PAW DFT in our DFT code, at 0 K, without vibrations or spin–orbit coupling. The cell is a periodic bicrystal of 88 atoms, with two equivalent boundaries about 15 Å apart. r²SCAN relaxed its atoms (to 0.01 eV/Å, from a shaken start in place of the program's test for saddles) and its third vector, with the other two held at r²SCAN's bulk lattice. The boundary's energy is the bicrystal's excess over the perfect crystal, on the same k-points in the plane. The work of separation is the energy to part one boundary into two faces in the same repeat, so it has no plastic work and no larger reconstruction. The faces are as the cut leaves them, and may keep part of the boundary. r²SCAN relaxed the faces on a coarser mesh, and their energy is on the bicrystal's. The values in HSE06 and PBEsol are single points on r²SCAN's structures, scaled evenly to each method's own bulk volume. The bicrystal's mesh has 7 k-points (5 in HSE06), a Gaussian smearing of 0.01 eV is extrapolated to none, and the smooth cutoff's middle is 450 eV in r²SCAN, 300 eV in HSE06 and 450 eV in PBEsol. The search for lower electronic states was on for these energies.", "search": "Potentials only proposed the structures. 1,545 trials, many with annealing, varied the grains' slide and the boundary's number of atoms, in repeats of up to 2 coincidence cells. Most ran on Tersoff's and Kumagai's potentials for silicon, scaled to this lattice, and the learned potential PET-MAD ranked the best. The first two searches, which were independent, ended on the same energy. r²SCAN relaxed 4 candidates, and this is the lowest that ended soundly, or the simplest within 0.003 J/m² plus 0.7% of it. The cut is the weakest that the potential found among 64 flat and wavy ones, with the two weakest compared in r²SCAN.", "lab_check": "Our energies of semiconductors' boundaries have no lab check, as we found no usable measurement in Si or Ge.", "our_tests": "These are of samples from all our crystals. Of 62 boundaries searched again, about three times as long and from other seeds, 4 fell by 3 to 5% in energy and no other by over 1%. In 30, grains 1.7 times as thick changed the energy by 1.3% on average (at most 6.5%), and the excess volume by 0.03 Å (10% of its mean). Relaxing 13 again, with no symmetry and the program's own tolerances and test for saddles, left 12 within 0.5%, while one grain of the other transformed. On six, VASP's r²SCAN was within 3% of our DFT code's in the work of separation, and in the energy within 4%, or 0.003 J/m² for a twin of 0.02.", "doubts": ["Its work of separation is an upper bound, as a larger repeat or a further search may find a weaker cut."], "geometry": {"relation": "The upper grain is the lower one turned by 180° about the boundary's normal.", "disorientation_deg": 28.1, "lower_grain's_directions": {"x": "[001]", "y": "[1-40]"}, "r²SCAN_lattice_constants_A": [5.677, 5.677, 5.677], "in_series": ["symmetric tilt about [001], at 28.1° (the tilt angle, which is 0° on (100))"]}, "boundary_energy_J_m2": {"r²SCAN": 0.572, "HSE06": 0.554, "PBEsol": 0.483}, "work_of_separation_J_m2": {"r²SCAN": 1.73, "HSE06": 1.64, "PBEsol": 1.6}, "agreement": "The methods agree on the sign of the boundary's energy, and span 16% of r²SCAN's value. The methods agree on the sign of the work of separation, and span 8% of r²SCAN's value.", "r²SCAN_plain_faces": {"about": "r²SCAN relaxed the perfect crystal's slab, 14 Å thick or more and in its smallest repeat, at the flat cut on this plane that the potential found weakest. Where the grains' planes differ, it's the mean of their two slabs. The work to those faces is the work of that cleaving less the boundary's energy.", "work_of_cleaving_the_perfect_crystal_J_m2": 2.23, "work_of_separation_to_those_faces_J_m2": 1.66}, "r²SCAN_form": {"about": "A bond joins atoms within 3.07 Å. An atom is disturbed if its nearest shells, of twelve or more atoms, lie, as a root mean square, over a tenth of the shortest bond from their places in either grain. A hole's radius is the distance from its middle to the nearest nucleus. Counts are for one boundary.", "excess_volume_A3_per_A2": 0.13, "repeat_in_coincidence_cells": 1, "repeat's_area_A2": 66.4, "the_boundary's_plane_is": "no mirror or glide plane", "disturbed_atoms_per_nm2": 34.6, "net_bonds_missing_per_nm2": 0.0, "bonds_cut_in_separation_per_nm2": 9.0, "shortest_distances_A": {"bicrystal": {"Ge–Ge": 2.39}, "bulk": {"Ge–Ge": 2.46}}, "roomiest_hole's_radius_A": {"bicrystal": 2.69, "bulk": 2.46}}, "r²SCAN_sites": {"about": "The 12 most disturbed of the boundary's unlike sites, and then the bulk's.", "columns": ["element", "height_over_the_boundary_A", "in_each_repeat", "bonds", "shortest_bond_A", "mean_bond_A", "voronoi_volume_A3", "bader_charge_e"], "rows": [["Ge", -0.98, 1, 4, 2.45, 2.49, 24.1, -0.01], ["Ge", -0.08, 1, 4, 2.43, 2.47, 23.0, -0.01], ["Ge", -1.42, 1, 4, 2.43, 2.49, 23.4, -0.01], ["Ge", 0.47, 1, 4, 2.41, 2.44, 22.2, -0.05], ["Ge", 0.58, 1, 4, 2.4, 2.44, 22.1, 0.01], ["Ge", 1.47, 1, 4, 2.39, 2.43, 21.9, -0.06], ["Ge", 0.35, 1, 4, 2.52, 2.56, 26.4, 0.03], ["Ge", 1.88, 1, 4, 2.41, 2.46, 23.2, -0.01], ["Ge", -2.53, 1, 4, 2.43, 2.46, 23.4, -0.04], ["Ge", 1.28, 1, 4, 2.48, 2.49, 24.9, 0.01], ["Ge", -1.62, 1, 4, 2.45, 2.49, 24.0, 0.0], ["Ge", 2.16, 1, 4, 2.5, 2.54, 25.7, 0.03], ["Ge", "bulk", null, 4, 2.46, 2.46, 22.9, 0.0]]}, "band_edges_eV": {"about": "The bicrystal's levels are of its sampled k-points alone, which can miss their extremes by tenths of an eV, and a level within about 0.05 eV of an edge can't be told from it. The grains' edges are the perfect crystal's, aligned by the potentials at the atoms in their middles, and where the grains differ, the edge nearer to midgap is taken, and their offset alone narrows the cell's gap. A level beyond its edge, or a gap wider than the crystal's, comes from that sampling or the thin grains, and means only that no level was found in the gap there.", "r²SCAN": {"gap": 0.56, "the_perfect_crystal's_gap": 0.35, "highest_filled_level_over_the_valence_edge": -0.28, "lowest_empty_level_over_the_conduction_edge": -0.08}, "HSE06": {"gap": 0.87, "the_perfect_crystal's_gap": 0.71, "highest_filled_level_over_the_valence_edge": -0.28, "lowest_empty_level_over_the_conduction_edge": -0.12}}, "r²SCAN_other_forms": [{"repeat_in_coincidence_cells": 1, "boundary_energy_J_m2": 0.604, "excess_volume_A3_per_A2": 0.22}, {"repeat_in_coincidence_cells": 1, "boundary_energy_J_m2": 0.637, "excess_volume_A3_per_A2": 0.07}], "r²SCAN_structure": {"about": "The relaxed bicrystal, in Cartesian Å. One boundary lies at z = 15.27, and the other at about 0.", "cell": [[5.677, 0.0, 0.0], [-2.838, 11.703, 0.0], [0.0, 0.0, 30.547]], "atoms": ["Ge 0.10 11.58 0.35", "Ge 0.16 2.65 0.47", "Ge 1.01 6.31 0.58", "Ge 2.53 8.14 1.28", "Ge 3.95 3.83 1.47", "Ge 1.34 1.09 1.88", "Ge 1.20 10.08 2.16", "Ge -0.37 5.57 2.41", "Ge 2.64 2.72 3.13", "Ge -1.74 7.38 3.21", "Ge 2.63 11.67 3.45", "Ge 1.16 4.50 4.00", "Ge -0.22 9.10 4.06", "Ge 4.12 1.67 4.69", "Ge 2.58 6.27 4.95", "Ge -1.65 10.71 5.24", "Ge -0.21 3.46 5.71", "Ge 1.15 8.02 5.87", "Ge 2.61 0.69 6.35", "Ge 4.01 5.20 6.66", "Ge 2.61 9.67 6.99", "Ge 1.22 2.45 7.39", "Ge -0.24 6.96 7.61", "Ge 1.18 11.37 8.05", "Ge 2.63 4.18 8.42", "Ge -1.65 8.62 8.73", "Ge -0.25 1.43 9.05", "Ge 1.19 5.95 9.34", "Ge -0.22 10.33 9.78", "Ge 4.03 3.15 10.16", "Ge 2.60 7.60 10.48", "Ge 1.15 0.35 10.72", "Ge -0.19 4.94 11.08", "Ge 1.24 9.37 11.52", "Ge 2.54 2.01 11.81", "Ge 4.03 6.57 12.22", "Ge 2.60 11.19 12.54", "Ge 1.20 3.80 12.74", "Ge -0.25 8.37 13.17", "Ge 3.95 1.14 13.65", "Ge 3.12 4.91 13.86", "Ge -1.57 10.22 14.20", "Ge -0.68 3.26 14.30", "Ge 0.78 7.50 15.19", "Ge 2.74 0.12 15.62", "Ge 2.68 9.05 15.75", "Ge 1.83 5.40 15.86", "Ge 0.31 3.56 16.56", "Ge -1.11 7.87 16.74", "Ge 1.50 10.61 17.15", "Ge 1.64 1.63 17.43", "Ge 3.21 6.13 17.68", "Ge 0.20 8.98 18.40", "Ge 4.58 4.33 18.48", "Ge 0.20 0.03 18.72", "Ge 1.68 7.20 19.27", "Ge 3.06 2.60 19.33", "Ge -1.28 10.03 19.97", "Ge 0.26 5.43 20.22", "Ge 4.49 0.99 20.51", "Ge 3.05 8.24 20.98", "Ge 1.69 3.68 21.15", "Ge 0.23 11.01 21.62", "Ge -1.17 6.50 21.93", "Ge 0.22 2.03 22.26", "Ge 1.61 9.25 22.66", "Ge 3.08 4.74 22.89", "Ge 1.66 0.33 23.33", "Ge 0.21 7.52 23.69", "Ge 4.49 3.08 24.01", "Ge 3.09 10.27 24.33", "Ge 1.65 5.76 24.61", "Ge 3.06 1.38 25.05", "Ge -1.19 8.56 25.44", "Ge 0.23 4.10 25.75", "Ge 1.69 11.35 26.00", "Ge 3.03 6.77 26.35", "Ge 1.60 2.33 26.79", "Ge 0.30 9.70 27.08", "Ge -1.19 5.13 27.50", "Ge 0.24 0.51 27.81", "Ge 1.64 7.90 28.02", "Ge 3.09 3.33 28.45", "Ge -1.11 10.56 28.93", "Ge -0.28 6.80 29.13", "Ge 4.41 1.48 29.48", "Ge 3.51 8.44 29.57", "Ge 2.05 4.21 30.46"]}, "run_times": ["search for the boundary's low forms, on Tersoff's potential for silicon (in LAMMPS) and the learned potential PET-MAD: 956 s on 16 vCPUs (Intel Xeon).", "search for the boundary's low forms, on Kumagai's potential for silicon (in LAMMPS) and the learned potential PET-MAD: 977 s on 16 vCPUs (Intel Xeon).", "r²SCAN relaxation of the bulk, in our DFT code (2 atoms): 6 s on 16 vCPUs (AMD EPYC).", "r²SCAN relaxation of one form of the boundary, with single points of it and of the perfect crystal, in our DFT code, 4 runs (88 to 178 atoms): 126 to 411 s each on 16 vCPUs (AMD EPYC, Intel Xeon).", "r²SCAN single points of the bicrystal and the perfect crystal, in our DFT code, 3 runs (88 atoms): 268 to 329 s each on 16 vCPUs (AMD EPYC, Intel Xeon).", "search for the weakest cut, on the learned potential PET-MAD (88 atoms): 60 s on 16 vCPUs (Intel Xeon).", "r²SCAN relaxation and single point of the cleaved cell, in our DFT code, 3 runs (42 to 88 atoms): 106 to 346 s each on 16 vCPUs (AMD EPYC, Intel Xeon).", "HSE06 relaxation of the bulk, in our DFT code (2 atoms): 26 s on 16 vCPUs (AMD EPYC).", "HSE06 single points of the bicrystal and the perfect crystal, in our DFT code (88 atoms): 47 s on one H100.", "HSE06 single point of the cleaved cell, in our DFT code (88 atoms): 33 s on one H100.", "PBEsol relaxation of the bulk, in our DFT code (2 atoms): 5 s on 16 vCPUs (AMD EPYC).", "PBEsol single points of the bicrystal and the perfect crystal, in our DFT code (88 atoms): 188 s on 16 vCPUs (Intel Xeon).", "PBEsol single point of the cleaved cell, in our DFT code (88 atoms): 126 s on 16 vCPUs (AMD EPYC).", "search for the perfect crystal's weakest flat cut, on the learned potential PET-MAD (42 atoms): 33 s on 8 vCPUs (AMD EPYC)."]}